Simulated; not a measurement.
{"material": "amorphous Ge₁₆Sb₇S₇₇", "family": "chalcogenide glasses", "design": {"Ge": 16, "As": 0, "Sb": 7, "Si": 0, "Ga": 0, "chalcogens": {"S": 100}}, "nominal_atomic_percent": {"Ge": 16, "Sb": 7, "S": 77.0}, "method": "One small cell of this glass, which a learned potential quenched from the melt. r²SCAN-D3 in the DFT code relaxed the atoms without spin, in a cell whose volume the potential had set, and HSE06 was run on the result. A gap lies between a cell's highest filled and lowest empty levels at Γ. The gap without tail states leaves about four orbitals per hundred atoms out of each band. The formation energy is from the elements' crystals, with no correction. The quench is many orders of magnitude faster than any real melt's, and the glass has no hydrogen or pores, so a deposited film may be denser or lighter. This composition may crystallise or unmix when it is really melted. In tests r²SCAN-D3 lowered the potential's resting cells by 20 to 75 meV/atom, so the potential's structures are approximate.", "check_against_measurements": "None of these values has been checked against measurements.", "atoms_in_the_cell": {"Ge": 13, "S": 62, "Sb": 6}, "shows_crystalline_order": false, "formation_energy_ev_per_atom": -0.134, "relaxation": {"converged": true, "steps": 33, "energy_change_ev": -2.905, "largest_force_left_ev_per_angstrom": 0.051}, "structure_from_the_learned_potential": {"cubic_cell_side_angstrom": 13.254, "positions_angstrom": {"Ge": [[12.641, 11.621, 7.659], [11.176, 3.585, 11.696], [3.435, 7.713, 7.516], [1.225, 1.393, 2.319], [4.011, 1.685, 9.387], [5.712, 9.365, 9.649], [0.824, 2.376, 9.961], [12.368, 9.337, 9.529], [9.49, 5.595, 5.773], [11.889, 6.896, 11.146], [2.381, 10.753, 6.006], [11.612, 12.944, 1.643], [9.265, 0.932, 12.815]], "S": [[1.16, 12.551, 6.644], [10.658, 11.33, 0.381], [13.207, 2.652, 8.081], [1.728, 6.228, 7.799], [2.066, 4.128, 10.745], [5.811, 4.861, 12.902], [4.203, 10.861, 10.342], [4.118, 1.344, 7.164], [9.126, 2.666, 11.417], [9.582, 8.371, 2.072], [3.506, 9.249, 2.053], [8.643, 6.435, 12.7], [12.71, 1.977, 11.716], [6.115, 0.616, 3.986], [3.36, 9.453, 0.031], [9.753, 2.018, 4.518], [7.224, 9.109, 4.287], [1.898, 4.925, 6.261], [9.401, 7.419, 6.975], [1.749, 4.507, 1.174], [11.376, 5.042, 10.013], [4.51, 3.412, 4.681], [5.239, 2.968, 6.544], [8.887, 2.33, 6.317], [8.266, 5.065, 2.648], [0.497, 13.0, 0.988], [9.252, 9.112, 3.953], [10.907, 12.849, 7.147], [1.814, 10.282, 2.703], [2.215, 0.597, 10.093], [4.166, 6.09, 12.926], [10.262, 12.381, 11.906], [7.0, 9.304, 11.432], [2.4, 0.665, 4.06], [11.132, 5.6, 4.242], [3.831, 3.915, 9.701], [7.588, 5.3, 4.572], [5.703, 2.479, 3.295], [0.528, 7.83, 10.374], [7.346, 0.075, 0.317], [4.364, 7.641, 5.551], [11.482, 12.234, 3.735], [7.095, 5.749, 11.572], [9.846, 3.893, 7.234], [12.988, 11.446, 9.878], [5.913, 0.924, 10.263], [11.359, 4.625, 0.46], [12.254, 9.422, 7.299], [1.251, 9.491, 4.52], [4.907, 7.302, 9.185], [6.739, 10.038, 7.776], [3.377, 5.674, 1.526], [12.933, 2.633, 3.185], [10.471, 1.592, 1.32], [2.521, 2.618, 0.911], [12.058, 6.509, 0.102], [4.408, 11.379, 5.431], [3.822, 13.092, 13.202], [2.474, 9.68, 7.963], [10.528, 8.59, 10.554], [1.046, 5.818, 4.621], [12.547, 6.649, 5.319]], "Sb": [[7.501, 7.147, 1.555], [11.982, 0.954, 5.118], [5.524, 1.489, 12.64], [6.846, 7.913, 6.509], [4.153, 12.455, 3.225], [5.23, 10.967, 12.581]]}}, "structure_relaxed_by_dft": {"cubic_cell_side_angstrom": 13.254, "positions_angstrom": {"Ge": [[12.61, 11.69, 8.07], [11.331, 3.418, 11.698], [3.186, 7.702, 7.267], [1.21, 1.389, 2.584], [4.077, 1.812, 9.078], [5.561, 8.965, 9.557], [0.73, 2.314, 9.492], [12.561, 9.294, 9.777], [9.506, 5.865, 5.471], [12.263, 6.73, 11.242], [2.207, 10.811, 6.071], [11.439, 13.124, 2.203], [9.188, 1.038, 13.155]], "S": [[0.986, 12.615, 6.793], [10.397, 11.52, 1.005], [13.238, 2.775, 7.459], [1.328, 6.4, 7.243], [1.923, 4.103, 10.178], [5.849, 4.917, 11.411], [4.593, 10.744, 10.48], [4.952, 1.212, 7.103], [9.194, 2.69, 11.664], [9.391, 8.262, 2.582], [3.277, 8.834, 2.098], [8.806, 6.281, 12.855], [12.676, 1.713, 11.217], [6.254, 0.414, 4.099], [3.095, 9.218, 0.11], [9.897, 2.255, 5.355], [6.631, 9.032, 4.238], [1.536, 5.211, 5.612], [9.47, 7.895, 6.225], [2.672, 4.486, 1.743], [11.359, 5.007, 10.146], [4.695, 3.302, 4.629], [5.637, 3.056, 6.399], [9.075, 2.759, 7.09], [7.98, 4.968, 2.467], [0.227, 13.14, 1.279], [8.35, 9.828, 3.492], [10.969, 13.09, 7.747], [1.867, 10.346, 2.75], [2.284, 0.696, 9.754], [4.423, 5.67, 12.515], [10.384, 12.523, 12.458], [6.733, 8.316, 11.5], [2.645, 0.672, 4.093], [11.162, 5.296, 4.114], [3.455, 3.969, 8.823], [7.587, 5.158, 4.468], [5.927, 2.227, 3.265], [0.775, 7.678, 10.259], [7.125, 0.269, 0.335], [4.242, 7.592, 5.42], [11.37, 12.436, 4.293], [7.587, 6.479, 11.246], [9.391, 4.775, 7.451], [13.182, 11.38, 10.217], [5.832, 1.218, 10.341], [11.68, 4.45, 0.432], [12.046, 9.585, 7.62], [0.985, 9.78, 4.467], [4.404, 7.135, 9.128], [6.805, 9.697, 7.92], [4.603, 4.795, 1.259], [13.073, 2.503, 3.869], [10.222, 1.727, 1.768], [1.959, 2.723, 0.889], [13.057, 5.885, 13.152], [4.267, 11.29, 5.554], [3.678, 12.85, 13.067], [2.458, 9.72, 7.978], [10.898, 8.501, 11.053], [0.947, 6.304, 3.939], [12.345, 7.021, 4.256]], "Sb": [[7.453, 7.2, 1.573], [12.086, 1.075, 5.833], [5.195, 1.518, 12.685], [6.853, 7.701, 6.4], [4.28, 12.287, 3.31], [4.996, 10.789, 12.912]]}}, "run_times": ["a learned potential's quench at 0.5 K/ps in LAMMPS, 4 melts to a run, 4 runs (400 atoms): 5,430 to 7,356 s each on 4 vCPUs (AMD EPYC).", "a learned potential's quench of 6 small cells in LAMMPS (81 atoms): 241 s on 4 vCPUs (AMD EPYC).", "r²SCAN-D3 relaxation, 6 runs (78 to 82 atoms): 159 to 489 s each on 16 vCPUs (AMD EPYC, Intel Xeon).", "r²SCAN-D3 single point, 6 runs (78 to 82 atoms): 7 to 21 s each on 16 vCPUs (AMD EPYC, Intel Xeon).", "HSE06 single point, 6 runs (78 to 82 atoms): 15 to 44 s each on 16 vCPUs (AMD EPYC, Intel Xeon)."]}